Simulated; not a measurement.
{"formula": "Fr3Be2F8", "space_group": "R-3m", "property": "magnetic ground state among collinear orders", "method": {"name": "r²SCAN", "program": "dft", "known_error": "On oxides and halides that come out as metals without a U in our tests, it told rightly whether a magnet has a net moment or is an antiferromagnet in 25 of 44, and gave moments to 32 of 38 that have no magnetic order."}, "notes": ["The moments are spins alone, and a site's is that within a sphere whose radius is about 0.4 of its atom's shortest bond.", "A label such as Fr1 counts that element's sites, in the structure's order.", "The values with spin–orbit coupling rest on a further run, with no atom moved and the spins started along c. All the others leave it out.", "Nearly all the compounds of Fr from which the hull is built are copies of like elements' compounds, so a missing competing phase is likelier than usual.", "Without a U, r²SCAN can turn an insulating oxide or halide with moments into a metal.", "r²SCAN can give a metal moments that are too large, or that the real one lacks, and can choose the wrong order."], "caution": "Some of these results are doubtful; see the notes after them.", "structure": {"cell": {"a": 6.14, "c": 23.032}, "sites": [["Fr", "3a", 0, 0, 0], ["Fr", "6c", 0, 0, 0.2093], ["Be", "6c", 0, 0, 0.4103], ["F", "6c", 0, 0, 0.3433], ["F", "18h", 0.1382, 0.8618, 0.5679]], "relaxed_in": "r²SCAN", "starting_structure": "a guess, made by putting other elements into another crystal's structure, with its cell estimated from like compounds, by learned potentials and a fit to DFT's volumes"}, "values": {"magnetic_order": "ferromagnetic", "kind_of_order_is_decided_in_this_method": false, "net_moment_μB_per_formula_unit": 1.0, "magnetisation_T": 0.046, "site_moments_μB": {"Fr1": 0.04, "F1": 0.13, "F2": 0.09}, "spin_polarisation_at_fermi_level_percent": -100, "whole_band_gap_of_the_insulating_spin_eV": 7.91, "with_spin_orbit": {"net_spin_moment_μB_per_formula_unit": 0.9}, "without_it_on_the_same_k_points": {"net_spin_moment_μB_per_formula_unit": 1.0}, "list_of_orders": [{"order": "parallel spins", "energy_meV_per_magnetic_atom": 0}, {"order": "no moments", "energy_meV_per_magnetic_atom": 9.9}]}, "ground_state": {"method": "r²SCAN", "program": "dft", "energy_above_hull_meV_per_atom": 46}, "notes_on_the_results": {"notes": ["By their coarse meshes of k-points, the list's energies can be several meV off.", "The polarisation is averaged over about 0.1 eV, and is negative since it favours the minority spin.", "The magnetic order is undecided, since a rougher run with opposed spins, which are slight within the atomic spheres, ended near or below parallel spins and wasn't followed up. The values are for the lowest of the other states.", "No state is clearly lower than this one, of those found from eight collinear starts. The list's distances and energies, per F, are from rougher runs with fewer k-points, on the structure relaxed from parallel spins. With the full k-points, and relaxed only where that promised a gain, the best other state lies 9.9 meV per F higher. One rougher run, whose opposed spins are slight within the atomic spheres, ended 1.4 meV per F above parallel spins, and isn't counted among the other states. So parallel spins may lead by less or not at all.", "It is a half-metal, with its gap in the majority spin."]}}